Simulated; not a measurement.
{"material": "P4/nmm Bi₂OS₂(001) on Fm-3m CdF₂(110)", "family": "junctions of semiconductors and insulators", "design": {"substrate": "CdF2", "film": "Bi2OS2", "fit": 1}, "method": "One abrupt interface between two stoichiometric slabs in vacuum, at 0 K, with the film strained to the substrate. Indices are on the axes of each space group's standard setting. Each crystal was relaxed beforehand in r²SCAN+rVV10 in VASP. The learned potential PET-MAD ranked its faces and endings, and with D3 chose the arrangement, and but for magnetic metals and some other magnets set the film's thinning and inner displacements and each slab's far face, which DFT holds as they are. r²SCAN+rVV10 in our DFT code (PAW, 480 eV, dipole correction) relaxed up to 6 Å on each side of the interface, and the same atoms of each slab alone, for up to three pairs of endings. The values are those of the pair with the highest work of separation less the cost of its two cuts, which is the potential's less what the bare slabs gain in DFT. Band edges are those of the unstrained bulk crystals in HSE06, plus any spin–orbit shift, lined up by the atoms' potentials in each slab's middle, and followed to the interface along any field there. The spin–orbit shifts of Bi₂OS₂ are HSE06's own, on that build. They're how far the whole zone's edges move, against the mean potential, when the coupling is turned on. The spin–orbit shifts of CdF₂ are from r²SCAN in VASP.", "check_against_measurements": {"summary": "The valence offsets were compared with published measurements on 103 pairs, whatever face was measured, and the conduction offsets on 40, many of them derived from measured gaps. They were 0.91 and 0.93 eV off (root mean square). Half of the valence offsets were within 0.38 eV, but 19 missed by over 1 eV, and the worst by 3.9 eV. Sorted afterwards, those with a face that is said to be made neutral by a partly filled plane, or with a warning of a field, did no better than predicting no change, and those with a gap of over 6 eV were about 1.2 eV off. The work and the dipole are unchecked. About a fifth of the library was added after this comparison: most of its magnets, ordered alloys and semimetals, every crystal of over 24 atoms, and those with Pr, Nd or a noble gas.", "properties": {"valence offset": {"bar": "missed, with a mean error in a change of 0.92 eV, against a bar of 0.35 and 1.76 for predicting no change", "least_change_taken_as_resolved": "0.95 eV"}, "conduction offset": {"bar": "missed, with a mean error in a change of 0.70 eV, against a bar of 0.35 and 1.42 for predicting no change", "least_change_taken_as_resolved": "0.95 eV"}}}, "known_limit": "Our DFT code often warns that a k-mesh, which is shifted off Γ, lacks the crystal's symmetry. For 107 bulk crystals with that warning, the HSE06 gaps were within 0.1 eV of VASP's. Its effect on the slabs is untested.", "warnings": ["Nothing tests how far the two crystals would react in time, or whether this interface could be grown. Other faces, endings or oxygen contents can give very different values."], "caution": "Some of these results are doubtful; see the notes after them.", "substrate": {"formula": "CdF2", "space_group": "Fm-3m", "lattice_lengths_A": [5.378, 5.378, 5.378], "face": "(110)", "cells_in_the_ending": 1, "outer_planes_before_relaxing": "CdF₂, CdF₂ at 1.9 Å", "on_the_relaxed_bare_face": "each element's outermost atom lies at a depth of 0.0 Å for F and 0.2 Å for Cd", "hse06_gap_eV": 5.22, "r2scan_rvv10_gap_without_spin_orbit_coupling_eV": 3.74, "spin_orbit_coupling_included": true, "bare_ionisation_energy_eV": 8.98, "bare_electron_affinity_eV": 3.75}, "film": {"formula": "Bi2OS2", "space_group": "P4/nmm", "lattice_lengths_A": [3.951, 3.951, 13.92], "face": "(001)", "cells_in_the_ending": 1, "outer_planes_before_relaxing": "S, Bi at 0.4 Å, S at 2.9 Å", "on_the_relaxed_bare_face": "each element's outermost atom lies at a depth of 0.0 Å for S, 0.4 Å for Bi and 5.6 Å for O", "note": "The lattice lengths are the unstrained crystal's, and the bare levels the strained film's.", "hse06_gap_eV": 0.66, "r2scan_rvv10_gap_without_spin_orbit_coupling_eV": 1.16, "spin_orbit_coupling_included": true, "bare_ionisation_energy_eV": 5.45, "bare_electron_affinity_eV": 4.78}, "fit": "4 cells of Bi₂OS₂(001) on 3 of CdF₂(110), with [110] along [001], in 61.4 Å² and 170 atoms; the film is strained by +2.1% and −3.7% in the plane and +1.1% along its normal", "values": {"valence_offset_eV": 3.41, "conduction_offset_eV": -1.15, "work_of_separation_J_per_m2": 0.56, "shortest_distance_across_A": 2.71, "interface_dipole_eV": -0.12, "alignment": "straddling (type I), with the lower conduction edge in Bi₂OS₂ and the higher valence edge in Bi₂OS₂"}, "standard_errors": {}, "definitions": {"valence_offset_eV": "The film's valence edge less the substrate's.", "conduction_offset_eV": "The film's conduction edge less the substrate's.", "work_of_separation_J_per_m2": "The energy to part the interface into two relaxed slabs, with the film still strained.", "shortest_distance_across_A": "The shortest distance between an atom of the substrate and one of the film.", "interface_dipole_eV": "How far joining raises the film's levels against the substrate's, from where a common vacuum level puts them."}, "search": ["the learned potential PET-MAD, with D3's dispersion, relaxed 32 placings, and has a work of separation of 0.62 J/m² for this one", "CdF₂ ends, before relaxing and in one cell of its face, in CdF₂, CdF₂ at 1.9 Å", "Bi₂OS₂ ends, before relaxing and in one cell of its face, in S, Bi at 0.4 Å, S at 2.9 Å"], "other_endings": [], "bonding": "shortest distance across 2.71 Å (S–Cd, the film's atom first); contacts within 1.17 times their covalent radii and 0.7 Å of both atoms' shortest: S–Cd 3.3 per nm² at 2.71–2.76 Å, Bi–Cd 1.6 per nm² at 3.20 Å", "structure": {"cell_A": [[0.0, 5.378, 0.0], [-11.409, 0.0, 0.0], [0.0, 0.0, 57.6]], "symbols": "Cd F F Cd F F Cd F F Cd F F Cd F F Cd F F Cd F F Cd F F Cd F F Cd F F Cd F F Cd F F Cd F F Cd F F Cd F F Cd F F Cd F F Cd F F Cd F F Cd F F Cd F F Cd F F Cd F F Cd F F Cd F F Cd F F Cd F F Cd F F Cd F F Cd F F S Bi S Bi O O Bi S Bi S S Bi S Bi O O Bi S Bi S S Bi S Bi O O Bi S Bi S S Bi S Bi O O Bi S Bi S S Bi S Bi O O Bi S Bi S S Bi S Bi O O Bi S Bi S S Bi S Bi O O Bi S Bi S S Bi S Bi O O Bi S Bi S", "substrate_atoms": 90, "positions_from_the_learned_potential_A": [[-5.7, 2.69, 6.7], [-7.61, 3.96, 6.5], [-7.6, 1.42, 6.51], [-7.61, 5.38, 8.35], [-5.7, 1.32, 8.48], [-5.71, 4.06, 8.48], [-5.71, 2.69, 10.36], [-7.61, 4.03, 10.33], [-7.61, 1.34, 10.33], [-7.61, 5.38, 12.23], [-5.7, 1.34, 12.23], [-5.7, 4.03, 12.23], [-5.7, 2.69, 14.13], [-7.61, 4.03, 14.13], [-7.61, 1.34, 14.13], [-7.61, 0.0, 16.03], [-5.7, 1.34, 16.03], [-5.7, 4.03, 16.03], [-5.7, 2.69, 17.93], [-7.61, 4.03, 17.93], [-7.61, 1.34, 17.93], [-7.61, 5.38, 19.75], [-5.67, 1.34, 19.84], [-5.66, 4.04, 19.84], [-5.69, 2.69, 21.73], [-7.6, 4.0, 21.6], [-7.6, 1.38, 21.6], [-7.61, 5.38, 23.32], [-5.79, 1.32, 23.64], [-5.8, 4.04, 23.63], [-1.9, 2.69, 6.7], [-3.81, 3.96, 6.5], [-3.8, 1.42, 6.51], [-3.8, 5.38, 8.35], [-1.9, 1.32, 8.48], [-1.9, 4.06, 8.48], [-1.9, 2.69, 10.36], [-3.8, 4.03, 10.33], [-3.8, 1.34, 10.33], [-3.8, 5.38, 12.23], [-1.9, 1.34, 12.23], [-1.9, 4.03, 12.23], [-1.9, 2.69, 14.13], [-3.8, 4.03, 14.13], [-3.8, 1.34, 14.13], [-3.8, 0.0, 16.03], [-1.9, 1.34, 16.03], [-1.9, 4.03, 16.03], [-1.9, 2.69, 17.93], [-3.8, 4.03, 17.93], [-3.8, 1.34, 17.93], [-3.78, 5.38, 19.79], [-1.9, 1.35, 19.88], [-1.9, 4.02, 19.88], [-1.9, 2.68, 21.85], [-3.78, 4.01, 21.77], [-3.79, 1.35, 21.77], [-3.86, 5.37, 23.54], [-1.89, 1.26, 23.8], [-1.88, 4.09, 23.8], [-9.51, 2.69, 6.7], [-0.0, 3.96, 6.5], [-11.41, 1.42, 6.51], [-0.0, 5.38, 8.35], [-9.51, 1.32, 8.48], [-9.51, 4.06, 8.48], [-9.51, 2.69, 10.36], [-0.0, 4.03, 10.33], [-0.0, 1.34, 10.33], [0.0, 5.38, 12.23], [-9.51, 1.34, 12.23], [-9.51, 4.03, 12.23], [-9.51, 2.69, 14.13], [0.0, 4.03, 14.13], [0.0, 1.34, 14.13], [0.0, 0.0, 16.03], [-9.51, 1.34, 16.03], [-9.51, 4.03, 16.03], [-9.51, 2.69, 17.93], [0.0, 4.03, 17.93], [0.0, 1.34, 17.93], [-0.02, 5.38, 19.79], [-9.54, 1.34, 19.84], [-9.54, 4.03, 19.85], [-9.52, 2.69, 21.74], [-0.02, 4.01, 21.76], [-0.02, 1.35, 21.76], [-11.34, 5.37, 23.54], [-9.43, 1.31, 23.63], [-9.42, 4.06, 23.62], [-1.96, 5.35, 51.1], [-4.81, 5.35, 50.69], [-4.8, 5.35, 48.19], [-1.94, 5.35, 46.83], [-3.38, 4.0, 45.57], [-3.38, 1.31, 45.57], [-4.8, 5.35, 44.3], [-1.95, 5.35, 42.92], [-1.95, 5.35, 40.41], [-4.8, 5.35, 39.99], [-1.96, 5.35, 37.06], [-4.8, 5.35, 36.64], [-4.8, 5.35, 34.14], [-1.94, 5.35, 32.76], [-3.38, 4.0, 31.49], [-3.38, 1.31, 31.49], [-4.8, 5.35, 30.23], [-1.96, 5.35, 29.01], [-2.03, 5.35, 26.49], [-4.67, 5.36, 26.17], [-7.67, 5.35, 51.1], [-10.51, 5.35, 50.69], [-10.51, 5.35, 48.19], [-7.65, 5.35, 46.83], [-9.08, 4.0, 45.57], [-9.08, 1.31, 45.57], [-10.51, 5.35, 44.3], [-7.65, 5.35, 42.92], [-7.65, 5.35, 40.41], [-10.51, 5.35, 39.99], [-7.66, 5.35, 37.06], [-10.5, 5.35, 36.64], [-10.5, 5.35, 34.14], [-7.65, 5.35, 32.76], [-9.08, 4.0, 31.49], [-9.08, 1.31, 31.49], [-10.51, 5.35, 30.23], [-7.67, 5.35, 28.93], [-7.84, 5.34, 26.48], [-10.56, 5.35, 26.24], [-4.82, 2.66, 51.1], [-7.66, 2.66, 50.69], [-7.65, 2.66, 48.19], [-4.8, 2.66, 46.83], [-6.23, 1.31, 45.57], [-6.23, 4.0, 45.57], [-7.65, 2.66, 44.3], [-4.8, 2.66, 42.92], [-4.8, 2.66, 40.41], [-7.66, 2.66, 39.99], [-4.81, 2.66, 37.06], [-7.65, 2.66, 36.64], [-7.65, 2.66, 34.14], [-4.8, 2.66, 32.76], [-6.23, 1.31, 31.49], [-6.23, 4.0, 31.49], [-7.65, 2.66, 30.23], [-4.87, 2.66, 28.78], [-5.01, 2.66, 26.21], [-7.63, 2.66, 26.2], [-10.52, 2.66, 51.1], [-1.96, 2.66, 50.69], [-1.95, 2.66, 48.19], [-10.5, 2.66, 46.83], [-0.52, 1.31, 45.57], [-0.52, 4.0, 45.57], [-1.95, 2.66, 44.3], [-10.51, 2.66, 42.92], [-10.5, 2.66, 40.41], [-1.95, 2.66, 39.99], [-10.51, 2.66, 37.06], [-1.95, 2.66, 36.64], [-1.95, 2.66, 34.14], [-10.5, 2.66, 32.76], [-0.52, 1.31, 31.49], [-0.52, 4.0, 31.49], [-1.95, 2.66, 30.23], [-10.42, 2.66, 28.86], [-10.74, 2.66, 26.36], [-1.92, 2.66, 26.86]], "relaxed_positions_A": [[-5.7, 2.69, 6.7], [-7.61, 3.96, 6.5], [-7.6, 1.42, 6.51], [-7.61, 5.38, 8.35], [-5.7, 1.32, 8.48], [-5.71, 4.06, 8.48], [-5.71, 2.69, 10.36], [-7.61, 4.03, 10.33], [-7.61, 1.34, 10.33], [-7.61, 5.38, 12.23], [-5.7, 1.34, 12.23], [-5.7, 4.03, 12.23], [-5.7, 2.69, 14.13], [-7.61, 4.03, 14.13], [-7.61, 1.34, 14.13], [-7.61, 0.0, 16.03], [-5.7, 1.34, 16.03], [-5.7, 4.03, 16.03], [-5.7, 2.69, 17.93], [-7.61, 4.03, 17.93], [-7.61, 1.34, 17.93], [-7.61, 5.38, 19.77], [-5.67, 1.34, 19.82], [-5.67, 4.03, 19.82], [-5.7, 2.69, 21.75], [-7.6, 4.01, 21.6], [-7.6, 1.37, 21.6], [-7.6, 5.38, 23.36], [-5.78, 1.32, 23.6], [-5.79, 4.05, 23.6], [-1.9, 2.69, 6.7], [-3.81, 3.96, 6.5], [-3.8, 1.42, 6.51], [-3.8, 5.38, 8.35], [-1.9, 1.32, 8.48], [-1.9, 4.06, 8.48], [-1.9, 2.69, 10.36], [-3.8, 4.03, 10.33], [-3.8, 1.34, 10.33], [-3.8, 5.38, 12.23], [-1.9, 1.34, 12.23], [-1.9, 4.03, 12.23], [-1.9, 2.69, 14.13], [-3.8, 4.03, 14.13], [-3.8, 1.34, 14.13], [-3.8, 0.0, 16.03], [-1.9, 1.34, 16.03], [-1.9, 4.03, 16.03], [-1.9, 2.69, 17.93], [-3.8, 4.03, 17.93], [-3.8, 1.34, 17.93], [-3.78, 5.38, 19.83], [-1.9, 1.36, 19.86], [-1.9, 4.02, 19.86], [-1.9, 2.68, 21.86], [-3.79, 4.02, 21.75], [-3.79, 1.35, 21.75], [-3.85, 5.37, 23.56], [-1.89, 1.27, 23.71], [-1.89, 4.1, 23.72], [-9.51, 2.69, 6.7], [-0.0, 3.96, 6.5], [-11.41, 1.42, 6.51], [-0.0, 5.38, 8.35], [-9.51, 1.32, 8.48], [-9.51, 4.06, 8.48], [-9.51, 2.69, 10.36], [-0.0, 4.03, 10.33], [-0.0, 1.34, 10.33], [0.0, 5.38, 12.23], [-9.51, 1.34, 12.23], [-9.51, 4.03, 12.23], [-9.51, 2.69, 14.13], [0.0, 4.03, 14.13], [0.0, 1.34, 14.13], [0.0, 0.0, 16.03], [-9.51, 1.34, 16.03], [-9.51, 4.03, 16.03], [-9.51, 2.69, 17.93], [0.0, 4.03, 17.93], [0.0, 1.34, 17.93], [-0.02, 5.38, 19.82], [-9.54, 1.34, 19.82], [-9.54, 4.03, 19.82], [-9.51, 2.69, 21.75], [-0.01, 4.02, 21.74], [-0.0, 1.35, 21.74], [-11.36, 5.37, 23.55], [-9.44, 1.31, 23.6], [-9.43, 4.06, 23.6], [-2.01, 5.36, 51.25], [-4.86, 5.36, 50.83], [-4.85, 5.36, 48.34], [-1.99, 5.36, 46.98], [-3.42, 4.01, 45.72], [-3.42, 1.32, 45.72], [-4.85, 5.36, 44.45], [-2.0, 5.36, 43.07], [-2.0, 5.36, 40.56], [-4.85, 5.36, 40.14], [-2.0, 5.36, 37.21], [-4.85, 5.36, 36.79], [-4.85, 5.36, 34.28], [-1.99, 5.36, 32.9], [-3.42, 4.01, 31.64], [-3.42, 1.32, 31.64], [-4.85, 5.36, 30.37], [-2.01, 5.36, 29.14], [-2.02, 5.36, 26.66], [-4.66, 5.36, 26.15], [-7.72, 5.36, 51.25], [-10.56, 5.36, 50.83], [-10.55, 5.36, 48.34], [-7.7, 5.36, 46.98], [-9.13, 4.01, 45.72], [-9.13, 1.32, 45.72], [-10.56, 5.36, 44.45], [-7.7, 5.36, 43.07], [-7.7, 5.36, 40.56], [-10.56, 5.36, 40.14], [-7.71, 5.36, 37.21], [-10.55, 5.36, 36.79], [-10.55, 5.36, 34.28], [-7.7, 5.36, 32.9], [-9.13, 4.01, 31.64], [-9.13, 1.32, 31.64], [-10.56, 5.36, 30.37], [-7.72, 5.36, 29.0], [-7.8, 5.36, 26.55], [-10.56, 5.36, 26.2], [-4.86, 2.67, 51.25], [-7.71, 2.67, 50.83], [-7.7, 2.67, 48.34], [-4.84, 2.67, 46.98], [-6.28, 1.32, 45.72], [-6.28, 4.01, 45.72], [-7.7, 2.67, 44.45], [-4.85, 2.67, 43.07], [-4.85, 2.67, 40.56], [-7.7, 2.67, 40.14], [-4.86, 2.67, 37.21], [-7.7, 2.67, 36.79], [-7.7, 2.67, 34.28], [-4.84, 2.67, 32.9], [-6.28, 1.32, 31.64], [-6.28, 4.01, 31.64], [-7.7, 2.67, 30.37], [-4.91, 2.67, 28.91], [-4.98, 2.67, 26.38], [-7.64, 2.67, 26.16], [-10.57, 2.67, 51.25], [-2.01, 2.67, 50.83], [-2.0, 2.67, 48.34], [-10.55, 2.67, 46.98], [-0.57, 1.32, 45.72], [-0.57, 4.01, 45.72], [-2.0, 2.67, 44.45], [-10.56, 2.67, 43.07], [-10.55, 2.67, 40.56], [-2.0, 2.67, 40.14], [-10.56, 2.67, 37.21], [-2.0, 2.67, 36.79], [-2.0, 2.67, 34.28], [-10.55, 2.67, 32.9], [-0.57, 1.32, 31.64], [-0.57, 4.01, 31.64], [-2.0, 2.67, 30.37], [-10.49, 2.67, 28.97], [-10.67, 2.67, 26.47], [-1.92, 2.67, 26.63]], "largest_force_eV_per_A": 0.024}, "notes_on_the_results": {"warnings": ["The comparison with measurements had no search of the whole zone, and took every spin–orbit shift from r²SCAN, so it doesn't test how the edges of Bi₂OS₂ are found here."]}, "run_times": ["structure search with the learned potential PET-MAD and D3 (170 atoms): 612 s on 16 vCPUs (AMD EPYC).", "r²SCAN+rVV10 potentials and edges of a bulk crystal in our DFT code, 2 runs (3 to 10 atoms): 5 to 8 s each on 16 vCPUs (AMD EPYC).", "HSE06 band edges of a bulk crystal in our DFT code, 2 runs (3 to 10 atoms): 5 to 9 s each on 16 vCPUs (AMD EPYC).", "r²SCAN+rVV10 relaxation of a slab in our DFT code, 3 runs (80 to 170 atoms): 56 to 671 s each on 16 vCPUs (Intel Xeon).", "r²SCAN+rVV10 single point of a slab in our DFT code, 3 runs (80 to 170 atoms): 50 to 288 s each on 16 vCPUs (Intel Xeon).", "HSE06 band edges of CdF₂, at listed points and over the zone, in our DFT code (3 atoms): 8 s on 16 vCPUs (Intel Xeon).", "HSE06 band edges of Bi₂OS₂, at listed points and over the zone, in our DFT code (10 atoms): 23 s on 16 vCPUs (Intel Xeon).", "HSE06 band edges of Bi₂OS₂ over the zone, without and with spin–orbit coupling, each started from r²SCAN, in our DFT code (10 atoms): 63 s on 16 vCPUs (Intel Xeon)."]}